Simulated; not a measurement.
{"film": "amorphous In–Zn oxide (In:Zn = 5:1)", "defect": "an added N₂ molecule", "series": "N₂ molecules in amorphous In–Zn oxide (In:Zn = 5:1), from site to site", "method": "Plane-wave PAW DFT in our DFT code, at the one k-point (¼, ¼, ¼) and at the film's own fixed lattice. r²SCAN found the structures, with the middle of a smooth cutoff at 330 eV in the searches and then at 540 eV. HSE06, DD-PBE0 and HISS are single points at those structures, at 510 eV. DD-PBE0 has 1/ε∞ = 0.244 of exact exchange, by the film's calculated ε∞, and HISS is a double range-separated hybrid. An even number of electrons was relaxed without spin, and then tested for a lower magnetic state in r²SCAN, but not in the hybrids. \"HSE06, relaxed\" is no single point, but has each structure converged again in HSE06. At each charge DFT relaxed starting structures about the site. Where a first round of those gave a form of the wanted sort, with an even number of electrons, a learned potential proposed more. The lowest form of that sort was taken, which needn't be the lowest in the cell. Where hops were searched, it then settled, step by step, into any lower minimum that it reaches with its charge kept, either over less than 0.2 eV or, if that minimum is no hop away, by a way no higher than its lowest hop. The film wasn't annealed about it. Only whole, neutral N₂ was searched. The first starts lay within about 3.5 Å of the chosen O, and were followed wherever they relaxed to. No dispersion correction was added, which would lower a molecule's energy in the film. Its turning and rattling are treated as harmonic vibrations, which is crude in a wide void. A hop moves the defect by over 1.5 Å, or changes which anions are bonded to each other. It keeps its charge all the way, and in r²SCAN has a barrier back of at least 0.15 eV. Ways on which the charge leaves for a band weren't aimed at, and don't count. A hop may only cross the void that it's in, and leaving that can take several times as much, so the lowest doesn't show how mobile it is. It starts beside its cell's widest void, so the barriers to leaving that are probably higher than those between narrower places. A hop's barrier is r²SCAN's highest saddle over the start, with no zero-point energy or correction for images. Where it has several, those within 0.1 eV of that one were tested too, and some lower ones, as where its prefactor is large. Its rate adds the waiting time over any of them that lengthens the wait by a quarter or more in some method. An untested one may still be the slowest. A rate is along that one way, and counts no time in any minimum but the start. A hop's end may fall further. A single hop may be undone, so these aren't the activation energies of diffusion. Climbing-image nudged elastic bands (NEBs) ran towards the likeliest neighbouring minima. A saddle was sought at each hump, and any that converged was relaxed down both sides, until saddles, or NEBs with no hump, joined the two ends, or a few rounds had run. The lowest hops found are given, with each sort of end in turn. Rates are from harmonic transition-state theory with quantum modes and no thermal expansion, times Skodje and Truhlar's tunnelling factor for a parabolic barrier. A prefactor is one saddle's rate divided by exp(−barrier/kT), so it includes the zero-point energy, which the barrier leaves out. Every method's rate has r²SCAN's prefactor, in which any other mode within 15 cm⁻¹ of zero counts as 15. The modes are the whole cell's, at the lower cutoff. Structures and charges are r²SCAN's. A way that was still unjoined after a few rounds of NEBs was dropped, unless those put it under every joined hop, in which case more were run. In, Ga and Zn count as bonded to O, F or N within 2.65, 2.35 and 2.5 Å, and to Cl within 0.35 more. Two anions are bonded within 2.1 Å, or 2.3 with Cl. A metal's count of O leaves out an added O₂. Its bond to O is broken or made if it passes that length by 0.15 Å on both sides.", "film's_making": "The film is modelled by 7 cubic, periodic and stoichiometric cells of 174 atoms, with no surface and no hydrogen of their own. A learned potential cooled each from a melt, at 30 K/ps from 1,900 to 700 K, at no pressure. Most compositions were cooled more slowly, but those like this one then tend to crystallise. 1 more of this film's cells was dropped for beginning to crystallise. r²SCAN relaxed the cells to zero pressure, though a cube keeps a shear stress of about 1 GPa, and aged them: it put a vacancy (neutral, and +2) or a proton at each O, or a hydride beside each metal atom, relaxed, undid that and relaxed again, and kept any form that was over 0.04 eV lower with no O–O or metal–metal bond. A wider search can still find lower ones. A sputtered or ALD film isn't made so, and its structure may differ.", "known_errors": "At 14 sites of seven such defects in two compositions, r²SCAN's search was repeated with about twice the starts and paths. Two, of F and Cl in an O's place, found lower starts and hadn't ended. Of the others' 14 lowest barriers, eight stayed within 0.05 eV, and six fell, by 3 to 23%, so a lower hop is often missed. Converged again in cells four times as large, in r²SCAN at the lower cutoff, 13 barriers moved by 0.06 eV (root mean square; 4% of their mean), and one of them by about 20%. Another, which moves 26 atoms, didn't converge there. At the same structures, 94 r²SCAN barriers, none of them O₂'s, differed in VASP by 0.05 eV (root mean square; 4% of their mean), and the oxide ion's by 9%. Against the RPA at the same structures, 131 barriers of F, Cl, N₂ and the oxide ion differed by 8% in r²SCAN, 4% in HSE06, 5% in DD-PBE0 and 14% in HISS (root mean squares, over their mean of 1.3 eV). These defects' prefactors weren't tested, and nor was the harmonic approximation.", "lab_check": "We know of no measured barrier or rate that is surely this defect's, so these values are unchecked.", "cell": {"atoms": "In60 Zn12 O102", "side_Å": 13.3, "film's_density_g/cm³": 6.63}, "site": "cell 1, site 146, an O that was chosen beside its cell's widest void", "charges": [{"charge": "0", "start": {"it_is": "an N₂ molecule", "bonds": ["N–N at 1.099 Å"], "its_anions": [{"atom": "N", "its_metals_(and_how_many_O_each_has)": "In at 2.53 Å (4 O)", "Bader_charge_e": -0.15}, {"atom": "N", "its_metals_(and_how_many_O_each_has)": "none", "Bader_charge_e": 0.04}]}, "search": "24 relaxations at neighbouring places, 19 NEBs and 19 saddles, some of which may be the same", "hops": [{"hop": "N₂ moves to another place", "its_move_Å": 2.3, "saddles_on_the_way": 2, "at_the_highest": "a rearrangement on the way", "film's_change": {"furthest_move": "N by 2.78 Å", "move_over_0.5_Å": "2 N, 1 O, 1 In and 1 Zn", "bonds_broken": "2 In–O and 1 Zn–O", "bonds_made": "2 In–O and 1 Zn–O"}, "saddle": {"its_unstable_mode_moves_most": "O", "bonds": ["N–N at 1.098 Å"], "its_anions": [{"atom": "N", "its_metals_(and_how_many_O_each_has)": "none", "Bader_charge_e": 0.0}, {"atom": "N", "its_metals_(and_how_many_O_each_has)": "none", "Bader_charge_e": -0.12}], "moving_O's_metals": "Zn at 1.91 Å (4 O), In at 2.11 Å (6 O)", "atoms_within_3.5_Å_of_the_moving_O_xyz": "O 0.00 0.00 0.00; Zn 0.04 -1.83 -0.55; In -0.82 1.26 1.48; In 1.83 1.86 -0.91; In -2.78 -0.03 -0.60; O 0.39 2.82 0.33; N -0.40 -1.73 2.33; O -2.34 1.88 0.11; O 0.96 0.89 2.73; O -2.14 -2.09 -0.74; O -0.08 -1.75 -2.55; O 0.22 2.05 -2.34; In 2.20 -0.62 2.29; In -0.08 0.22 -3.26; N -0.90 -2.60 1.89; O 1.21 -3.11 0.28; O 3.06 0.35 -1.50", "imaginary_wavenumber_cm⁻¹": 123}, "end": {"it_is": "an N₂ molecule", "bonds": ["N–N at 1.098 Å"], "its_anions": [{"atom": "N", "its_metals_(and_how_many_O_each_has)": "none", "Bader_charge_e": 0.0}, {"atom": "N", "its_metals_(and_how_many_O_each_has)": "none", "Bader_charge_e": -0.12}]}, "end_over_the_start_eV": {"r²SCAN": 0.15, "HSE06": 0.19, "DD-PBE0": 0.19, "HISS": 0.24, "HSE06, relaxed": 0.2}, "barrier_eV": {"r²SCAN": 0.5, "HSE06": 0.56, "DD-PBE0": 0.56, "HISS": 0.66, "HSE06, relaxed": 0.57}, "barrier's_range_across_methods": {"eV": 0.16, "percent_of_their_mean": 28}, "zero-point_change_eV": -0.05, "rates": {"100 °C": {"prefactor_THz": 81.0, "log10_of_the_rate_per_second": {"r²SCAN": 7.2, "HSE06": 6.3, "DD-PBE0": 6.4, "HISS": 5.0, "HSE06, relaxed": 6.3}, "range_in_decades": 2.2}, "250 °C": {"prefactor_THz": 74.0, "log10_of_the_rate_per_second": {"r²SCAN": 9.1, "HSE06": 8.4, "DD-PBE0": 8.5, "HISS": 7.5, "HSE06, relaxed": 8.4}, "range_in_decades": 1.6}, "400 °C": {"prefactor_THz": 71.0, "log10_of_the_rate_per_second": {"r²SCAN": 10.1, "HSE06": 9.6, "DD-PBE0": 9.7, "HISS": 8.9, "HSE06, relaxed": 9.6}, "range_in_decades": 1.2}}}], "barriers_of_the_other_hops_that_were_found,_in_r²SCAN_at_the_lower_cutoff_eV": [1.7, 2.01, 2.88, 3.3], "notes": ["It also shifts to and from a neighbouring place, over less than 0.2 eV and with too low a barrier back to count as a hop."]}], "note_on_the_runs": "A run of rough relaxations has up to four, with the time of all and the steps of the longest.", "run_times": ["rough r²SCAN relaxations of a search, in our DFT code, 6 runs (176 atoms): 647 to 914 s each on 4 vCPUs (AMD EPYC, Intel Xeon).", "rough r²SCAN bands, with their saddles and descents, in our DFT code, 19 runs (176 atoms): 263 to 11,614 s each on 4 vCPUs (AMD EPYC, Intel Xeon).", "r²SCAN saddle search and single point, in our DFT code (176 atoms): 249 s on 8 vCPUs (AMD EPYC).", "single points in HSE06, DD-PBE0, HISS, with the search for lower states, in our DFT code, 2 runs (176 atoms): 44 to 62 s each on one H100.", "HSE06 saddle search and single point, in our DFT code (176 atoms): 34 s on one H100.", "r²SCAN relaxation and single point, in our DFT code (176 atoms): 201 s on 8 vCPUs (AMD EPYC).", "HSE06 relaxation and single point, in our DFT code (176 atoms): 37 s on one H100.", "the whole cell's rough r²SCAN force constants, by finite differences, in our DFT code, 2 runs (176 atoms): 220 to 230 s each on one H100."]}